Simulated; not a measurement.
{"series": "Wet etching of Sn(OH)₃–OSn(OH)₃ by H₃PO₄", "what_changes": "the number of explicit waters", "about": "These values are gathered from the members' own records, and the series may have further members that aren't given here. A pair of members is compared in the methods that have both. The methods disagree on it if two put it in opposite orders, each by more than any stated margin, and it's otherwise too close to tell if one is within that margin. Signs are counted likewise. A percentage is null where the mean size is within the margin. Agreement between methods doesn't show that they're right.", "quantities": [{"quantity": "the free-energy barrier at 25 °C, in kJ/mol, as the largest rise from the separate reactants, their complex or an intermediate", "methods_and_checks": ["Each cluster is a free molecule, whose name gives the bond that breaks after a dash, or as atoms 1 and 2 of its SMILES, and one step's rate isn't a film's etch rate. The functionals' values are def2-TZVPD single points by PySCF 2.15.1, in SMD water unless another continuum is named, on B3LYP-D4's structures, which a learned potential proposed, and with B3LYP-D4's vibrations. Any CCSD(T) is Psi4 1.11's DLPNO, with MP2's correction to the basis limit and ωB97M-V's solvation. The separate reactants are the cluster alone, and the etchant with its waters, each at 1 mol/L but for water, which is pure. Every method's barrier is along the path whose top is the lowest found by ωB97M-V, though it may start from a minimum beside that path, and every method's highest free energy is on that same path, which needn't be the lowest by the other methods. These calculations missed their check against measurements. ωB97M-V's barriers are 13 kJ/mol (17%) off on average for molecules in water, and order 49 of 53 clearly different pairs rightly, but its differences are about as far off as the measured ones are large. Against films' etch rates it's 27 kJ/mol (30%) off for Si, Ge and their compounds, and 44 (54%) too low for metals' oxides. It orders only 24 of 35 clear pairs of films rightly, and wrongly makes nitride faster than silica in dilute HF, and Ge slower than Si in H₂O₂.", "A metal starts with at most four neighbours here, fewer than it has in many solids, and so may react far more easily than its film. Its levels include its uptake of water, which is taken to be fast, so they aren't like for like with a nonmetal's. It can take up only the case's own few waters, which it shares with any second metal, so it may still have too few."], "members": [{"member": "no further water molecules", "note": "Binding first.", "ωB97M-V": 44.5, "PBE0-D3(BJ)": 44.4, "r²SCAN-D4": 43.9, "LC-ωPBE-D3(BJ)": 47.8, "ωB97M-V in C-PCM": 67.3}, {"member": "1 further water molecule", "note": "Binding first. Its record lists a doubt.", "ωB97M-V": 48.4, "PBE0-D3(BJ)": 38.1, "r²SCAN-D4": 48.7, "LC-ωPBE-D3(BJ)": 44.8, "ωB97M-V in C-PCM": 71.0}, {"member": "2 further water molecules", "note": "Binding first. Its record lists a doubt.", "ωB97M-V": 52.0, "PBE0-D3(BJ)": 46.6, "r²SCAN-D4": 53.0, "LC-ωPBE-D3(BJ)": 50.9, "ωB97M-V in C-PCM": 58.7}, {"member": "3 further water molecules", "note": "Binding first. Its record lists a doubt.", "ωB97M-V": 49.4, "PBE0-D3(BJ)": 41.3, "r²SCAN-D4": 47.9, "LC-ωPBE-D3(BJ)": 45.5, "ωB97M-V in C-PCM": 61.2}, {"member": "4 further water molecules", "note": "Binding first. Its record lists a doubt.", "ωB97M-V": 44.7, "PBE0-D3(BJ)": 36.9, "r²SCAN-D4": 44.0, "LC-ωPBE-D3(BJ)": 41.4, "ωB97M-V in C-PCM": 55.2}, {"member": "6 further water molecules", "note": "Binding first.", "ωB97M-V": 64.7, "PBE0-D3(BJ)": 66.0, "r²SCAN-D4": 61.9, "LC-ωPBE-D3(BJ)": 70.2, "ωB97M-V in C-PCM": 60.8}], "agreement": {"margin": 4.0, "all methods": {"on_each_member's_sign": {"agree": 6, "disagree": 0}, "on_each_pair's_order": {"agree": 1, "disagree": 6, "too_close_to_tell": 8}}, "PBE0-D3(BJ) against ωB97M-V": {"on_each_member's_sign": {"agree": 6, "disagree": 0}, "on_each_pair's_order": {"agree": 7, "disagree": 0, "too_close_to_tell": 8}, "mean_difference": -5.07, "mean_absolute_difference_as_percent_of_the_mean_size": 10.9, "mean_absolute_difference_in_changes_between_members_as_percent_of_their_mean_size": 68.1}, "r²SCAN-D4 against ωB97M-V": {"on_each_member's_sign": {"agree": 6, "disagree": 0}, "on_each_pair's_order": {"agree": 7, "disagree": 0, "too_close_to_tell": 8}, "mean_difference": -0.717, "mean_absolute_difference_as_percent_of_the_mean_size": 2.3, "mean_absolute_difference_in_changes_between_members_as_percent_of_their_mean_size": 19.8}, "LC-ωPBE-D3(BJ) against ωB97M-V": {"on_each_member's_sign": {"agree": 6, "disagree": 0}, "on_each_pair's_order": {"agree": 7, "disagree": 0, "too_close_to_tell": 8}, "mean_difference": -0.517, "mean_absolute_difference_as_percent_of_the_mean_size": 6.8, "mean_absolute_difference_in_changes_between_members_as_percent_of_their_mean_size": 56.4}, "ωB97M-V in C-PCM against ωB97M-V": {"on_each_member's_sign": {"agree": 6, "disagree": 0}, "on_each_pair's_order": {"agree": 2, "disagree": 4, "too_close_to_tell": 9}, "mean_difference": 11.8, "mean_absolute_difference_as_percent_of_the_mean_size": 25.8, "mean_absolute_difference_in_changes_between_members_as_percent_of_their_mean_size": 147.3}}}, {"quantity": "the path's highest free energy above the separate reactants at 25 °C, in kJ/mol", "methods_and_checks": ["Each cluster is a free molecule, whose name gives the bond that breaks after a dash, or as atoms 1 and 2 of its SMILES, and one step's rate isn't a film's etch rate. The functionals' values are def2-TZVPD single points by PySCF 2.15.1, in SMD water unless another continuum is named, on B3LYP-D4's structures, which a learned potential proposed, and with B3LYP-D4's vibrations. Any CCSD(T) is Psi4 1.11's DLPNO, with MP2's correction to the basis limit and ωB97M-V's solvation. The separate reactants are the cluster alone, and the etchant with its waters, each at 1 mol/L but for water, which is pure. Every method's barrier is along the path whose top is the lowest found by ωB97M-V, though it may start from a minimum beside that path, and every method's highest free energy is on that same path, which needn't be the lowest by the other methods. These calculations missed their check against measurements. ωB97M-V's barriers are 13 kJ/mol (17%) off on average for molecules in water, and order 49 of 53 clearly different pairs rightly, but its differences are about as far off as the measured ones are large. Against films' etch rates it's 27 kJ/mol (30%) off for Si, Ge and their compounds, and 44 (54%) too low for metals' oxides. It orders only 24 of 35 clear pairs of films rightly, and wrongly makes nitride faster than silica in dilute HF, and Ge slower than Si in H₂O₂.", "A metal starts with at most four neighbours here, fewer than it has in many solids, and so may react far more easily than its film. Its levels include its uptake of water, which is taken to be fast, so they aren't like for like with a nonmetal's. It can take up only the case's own few waters, which it shares with any second metal, so it may still have too few."], "members": [{"member": "no further water molecules", "ωB97M-V": -7.2, "PBE0-D3(BJ)": -6.9, "r²SCAN-D4": -13.4, "LC-ωPBE-D3(BJ)": -7.9, "ωB97M-V in C-PCM": 16.2}, {"member": "1 further water molecule", "ωB97M-V": -23.5, "PBE0-D3(BJ)": -27.0, "r²SCAN-D4": -35.4, "LC-ωPBE-D3(BJ)": -24.7, "ωB97M-V in C-PCM": -13.8}, {"member": "2 further water molecules", "ωB97M-V": -42.5, "PBE0-D3(BJ)": -39.0, "r²SCAN-D4": -56.1, "LC-ωPBE-D3(BJ)": -43.4, "ωB97M-V in C-PCM": -41.5}, {"member": "3 further water molecules", "ωB97M-V": -67.4, "PBE0-D3(BJ)": -58.1, "r²SCAN-D4": -82.8, "LC-ωPBE-D3(BJ)": -68.5, "ωB97M-V in C-PCM": -65.8}, {"member": "4 further water molecules", "ωB97M-V": -79.7, "PBE0-D3(BJ)": -68.5, "r²SCAN-D4": -93.3, "LC-ωPBE-D3(BJ)": -79.9, "ωB97M-V in C-PCM": -76.5}, {"member": "6 further water molecules", "ωB97M-V": -69.1, "PBE0-D3(BJ)": -42.4, "r²SCAN-D4": -79.5, "LC-ωPBE-D3(BJ)": -59.8, "ωB97M-V in C-PCM": -72.9}], "agreement": {"margin": 4.0, "all methods": {"on_each_member's_sign": {"agree": 5, "disagree": 1}, "on_each_pair's_order": {"agree": 12, "disagree": 1, "too_close_to_tell": 2}}, "PBE0-D3(BJ) against ωB97M-V": {"on_each_member's_sign": {"agree": 6, "disagree": 0}, "on_each_pair's_order": {"agree": 13, "disagree": 0, "too_close_to_tell": 2}, "mean_difference": 7.92, "mean_absolute_difference_as_percent_of_the_mean_size": 18.8, "mean_absolute_difference_in_changes_between_members_as_percent_of_their_mean_size": 36.2}, "r²SCAN-D4 against ωB97M-V": {"on_each_member's_sign": {"agree": 6, "disagree": 0}, "on_each_pair's_order": {"agree": 14, "disagree": 0, "too_close_to_tell": 1}, "mean_difference": -11.8, "mean_absolute_difference_as_percent_of_the_mean_size": 24.6, "mean_absolute_difference_in_changes_between_members_as_percent_of_their_mean_size": 10.9}, "LC-ωPBE-D3(BJ) against ωB97M-V": {"on_each_member's_sign": {"agree": 6, "disagree": 0}, "on_each_pair's_order": {"agree": 14, "disagree": 0, "too_close_to_tell": 1}, "mean_difference": 0.867, "mean_absolute_difference_as_percent_of_the_mean_size": 4.6, "mean_absolute_difference_in_changes_between_members_as_percent_of_their_mean_size": 10.6}, "ωB97M-V in C-PCM against ωB97M-V": {"on_each_member's_sign": {"agree": 5, "disagree": 1}, "on_each_pair's_order": {"agree": 13, "disagree": 0, "too_close_to_tell": 2}, "mean_difference": 5.85, "mean_absolute_difference_as_percent_of_the_mean_size": 14.8, "mean_absolute_difference_in_changes_between_members_as_percent_of_their_mean_size": 31.2}}}]}